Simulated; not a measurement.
{"what": "One Ar atom of 50 eV hits bare TiN(100), at 30° from the normal, as an ion from a plasma would", "aimed_at": "point 1 of an evenly scattered sequence, travelling at 198° from the x axis", "series": "Other records change one of the energy, the projectile, the angle, the aim and the surface.", "method": "Born–Oppenheimer dynamics on r²SCAN forces from plane-wave PAW DFT in VASP, at a cutoff of 400 eV, with the PAW files Ti_sv_GW, N_GW_new and Ar_GW, the Γ point, Gaussian smearing of 0.2 eV and no dipole correction. Our script moved the atoms by velocity Verlet, with a varying time step. The slab was relaxed in r²SCAN, to forces of 0.03 eV/Å, and starts at rest, with no thermal or zero-point motion. The Ar arrives as a neutral atom with 50 eV far from the surface, and stands for an ion that has been neutralised on its way in. The atoms at the slab's back are on weak springs, with friction and a mass of at least 16 daltons, so that they take up the shock as a deep solid would. Atoms over 5.3 Å to the side of the first contact have a weaker friction, which takes up what would have spread sideways, unless the projectile has touched them or they're off their sites. Spin-polarised states are tried as atoms come loose, but only for H and for those with two or more unpaired electrons when free, and not always for fast ones, which can be taken out from 1 Å beyond a bond's length. If a trial's state is lower, and the atom or group that gains the moment is loose, that gets the difference back as motion, having been pulled back by too high a state. Otherwise the difference is lost. Whatever comes clear of the slab is taken out of the cell, and its energy is corrected for the rest of its way by calculating it and the slab apart. The run ends 60 fs after the last atom had 1 eV or was on its way out, or at a limit of time or steps. It goes on for up to 510 fs after the hardest collision while a halogen, or a projectile heavier than He, is driven in and most of the energy is potential, since it may then rebound. If a bond has changed, an atom other than H is over 2 Å from its place, or the slab has gained or lost an atom, it's then relaxed with its back held, which is a sudden quench.", "surface": "The slab was cut from the bulk crystal, with 4 atomic layers. The lowest 2 are held at the bulk's places. For this impact it was repeated sideways, to 2.5 times the area and thickened by 2.1 Å of its crystal. The cell is Ti₁₀₀N₁₀₀, over 178 Å², and 8.5 Å thick. Here only 40 atoms count as its back, and the rest are free.", "known_errors": "This is one trajectory, and no yield or mean. The first collision changes smoothly with the aim and the energy, but what leaves and what damage stays can change wholly with a shift of a few tenths of an Å, as a real surface's vibrations would bring. The surface is undamaged, where one under a plasma is soon disordered. The electrons stay in their ground state, so an ion's neutralisation energy and any heating of the electrons are left out. Along the part of its path that lies no more than 1 Å outside the slab, Lindhard and Scharff's formula puts the projectile's loss to them at 1.2 eV (2% of its energy), which is only a rough guide for so slow an atom. The usual cells' sizes and frictions were tested with the learned potential NEP89 and a ZBL repulsion, on 780 impacts of Ar at 25 to 75 eV on 13 surfaces, against cells of about 800 to 1,500 atoms, which for the amorphous ones were wider but no deeper. The projectile's fate was the same in 97%, and the energy that it kept differed by a mean 0.4% of the impact's. Where either cell lost an atom off its top, both lost as many in about 70%. The counts of broken bonds differed by 28% of their mean. This sort of impact hasn't been checked against measurements.", "depths": "Depths count down from the host's top, which is the highest atom of its own elements in the slab at rest, outside any loose molecule, and are negative above that. Bonds are judged by distance.", "first_atoms_near_the_line_of_flight_in_r²SCAN": [{"atom": "N", "depth_Å": 0.0, "off_the_line_by_Å": 0.06, "bonded_to": "5 Ti", "its_shortest_bond_Å": 2.12, "Bader_charge_e": -1.77}, {"atom": "Ti", "depth_Å": 0.18, "off_the_line_by_Å": 1.98, "bonded_to": "5 N", "its_shortest_bond_Å": 1.99, "Bader_charge_e": 1.83}, {"atom": "Ti", "depth_Å": 0.18, "off_the_line_by_Å": 1.73, "bonded_to": "5 N", "its_shortest_bond_Å": 1.99, "Bader_charge_e": 1.83}, {"atom": "Ti", "depth_Å": 2.18, "off_the_line_by_Å": 1.14, "bonded_to": "6 N", "its_shortest_bond_Å": 2.11, "Bader_charge_e": 1.76}], "the_trajectory_in_r²SCAN": {"fs": 431, "steps": 215, "the_projectile's_greatest_depth_Å": 0.23, "its_closest_approaches_Å": {"N": 1.3, "Ti": 1.95}, "what_came_clear": [{"what": "Ar", "through": "the top", "clear_after_fs": 230, "kinetic_energy_far_away_eV": 5.14, "degrees_from_the_normal": 7, "turned_by_degrees": 157, "cost_of_the_rest_of_its_way_when_taken_out_eV": 0.02}], "greatest_kinetic_energy_of_one_of_the_slab's_atoms_eV": {"Ti": {"in_the_trajectory": 6.18, "from_a_head-on_collision_of_two_free_atoms": 49.59}, "N": {"in_the_trajectory": 18.18, "from_a_head-on_collision_of_two_free_atoms": 38.44}}, "where_the_energy_is_at_the_end_eV": {"the_motion_of_all_that_left": 5.14, "the_motion_of_all_that_stayed": 7.23, "potential_energy": 12.42, "taken_up_by_friction": 24.62, "lost_by_the_total's_error": 0.58}, "some_steps": {"columns": ["fs", "the projectile's depth, Å", "its kinetic energy, eV", "its nearest atom, Å", "the slab's kinetic energy, eV", "the potential energy, eV"], "rows": [[0.8, -4.03, 50.03, "Ti 4.26", 0.0, -0.03], [5.0, -3.46, 49.99, "Ti 3.69", 0.0, -0.04], [9.2, -2.9, 49.93, "Ti 3.16", 0.0, -0.01], [13.4, -2.34, 49.47, "N 2.67", 0.0, 0.45], [17.6, -1.78, 46.54, "N 2.04", 0.08, 3.29], [22.1, -1.23, 36.4, "N 1.52", 1.66, 11.88], [26.3, -0.81, 24.45, "N 1.30", 7.01, 18.48], [27.5, -0.71, 20.86, "N 1.31", 9.5, 19.57], [62.8, 0.1, 0.14, "Ti 2.37", 17.16, 31.89], [150.7, -0.87, 3.0, "Ti 2.53", 13.32, 24.05], [193.5, -2.76, 4.95, "Ti 3.35", 12.77, 19.2], [219.7, -4.05, 5.16, "Ti 4.26", 9.99, 20.17], [262.2, null, null, null, 10.29, 17.31], [428.2, null, null, null, 7.52, 12.24]]}}, "the_hardest_collision": {"about": "The step with the greatest force on the projectile, before anything had left. Its potential energy counts from the slab at rest and the projectile far away, and is a single point in each method on r²SCAN's structures. ", "fs": 26.3, "depth_Å": -0.81, "nearest_atom": "N", "distance_Å": 1.3, "r²SCAN_force_eV_per_Å": 30.7, "the_projectile's_kinetic_energy_eV": 24.45, "potential_energy_eV": {"r²SCAN": 18.48, "r²SCAN+rVV10": 18.25, "PBEsol": 17.25, "RPBE": 19.01}, "the_methods'_spread": "1.76 eV, which is 4% of the impact's energy"}, "afterwards": {"about": "The slab was relaxed in r²SCAN to forces of 0.04 eV/Å, which can leave a few tenths of an eV of strain. The lasting energy is that of this slab, and of each atom or group that was taken out, relaxed and at rest, over the untouched slab's and the free projectile's. The other methods' are single points on r²SCAN's structures. One k-point couples the damage to its periodic images, so each method's value includes +0.19 eV, by which a shifted 2×2 mesh changes r²SCAN's on the same structures. Each atom's places are those of its periodic image that began nearest the first contact, which needn't be the one that was pushed.", "lasting_energy_eV (negative is downhill)": {"r²SCAN": 4.73, "r²SCAN+rVV10": 4.81, "PBEsol": 4.85, "RPBE": 4.34}, "methods_on_its_sign": "they agree", "starting_places_with_no_like_atom_within_1_Å": "1 N", "the_furthest_moves_of_over_1_Å": ["N from -1.04 -0.31 0.00 to -3.22 -2.30 -0.15", "N from -3.15 -2.43 0.00 to -2.17 -3.64 1.62"]}, "starting_structure": {"about": "36 atoms at and beneath the first contact, relaxed in r²SCAN. All places are in Cartesian Å, with x and y from the aim, and z from the host's top. The line of flight crosses x = y = 0 at z = 1.98.", "cell": [[12.673, 4.224, 0.0], [-4.224, 12.673, 0.0], [0.0, 0.0, 22.5]], "atoms": ["N -1.04 -0.31 0.00", "N 1.08 1.80 0.00", "N 1.08 -2.43 0.00", "N 3.19 -0.31 0.00", "N -3.15 1.80 0.00", "N -1.04 3.91 0.00", "N -3.15 -2.43 0.00", "N 3.19 3.91 0.00", "N -1.04 -4.54 0.00", "Ti 1.08 -0.31 -0.18", "Ti -1.04 1.80 -0.18", "Ti -1.04 -2.43 -0.18", "Ti 3.19 1.80 -0.18", "Ti -3.15 -0.31 -0.18", "Ti 3.19 -2.43 -0.18", "Ti 1.08 3.91 -0.18", "Ti 1.08 -4.54 -0.18", "Ti 5.30 -0.31 -0.18", "N 1.08 -0.31 -2.16", "N -1.04 1.80 -2.16", "N -1.04 -2.43 -2.16", "N 3.19 1.80 -2.16", "N -3.15 -0.31 -2.16", "N 3.19 -2.43 -2.16", "N 1.08 3.91 -2.16", "Ti -1.04 -0.31 -2.18", "Ti 1.08 1.80 -2.18", "Ti 1.08 -2.43 -2.18", "Ti 3.19 -0.31 -2.18", "Ti -3.15 1.80 -2.18", "Ti -1.04 3.91 -2.18", "Ti -3.15 -2.43 -2.18", "Ti 1.08 -0.31 -4.26", "Ti -1.04 1.80 -4.26", "N -1.04 -0.31 -4.28", "N 1.08 1.80 -4.28"]}, "run_times": ["r²SCAN relaxation in VASP, 2 runs (200 atoms): 3,911 to 8,617 s each on 32 vCPUs (AMD EPYC).", "single points of a free atom or molecule in VASP, in several spin states (r²SCAN) (1 atoms): 32 s on 16 vCPUs (AMD EPYC).", "a leg of a r²SCAN trajectory in VASP, 7 runs (201 atoms): 12,153 to 12,596 s each on 32 vCPUs (AMD EPYC, Intel Xeon).", "r²SCAN relaxation in VASP, after an impact (200 atoms): 4,369 s on 32 vCPUs (AMD EPYC).", "single points in VASP (r²SCAN, r²SCAN+rVV10, PBEsol, RPBE), 3 runs (200 to 201 atoms): 1,529 to 2,329 s each on 32 vCPUs (AMD EPYC).", "single points of a free atom or molecule in VASP, in several spin states (r²SCAN, r²SCAN+rVV10, PBEsol, RPBE) (1 atoms): 54 s on 16 vCPUs (AMD EPYC).", "single point in VASP (r²SCAN), 2 runs (200 atoms): 2,605 to 5,166 s each on 32 vCPUs (AMD EPYC).", "r²SCAN single point in VASP, with Bader's charges by critic2 (200 atoms): 1,158 s on 32 vCPUs (AMD EPYC)."]}